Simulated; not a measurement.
{"film": "amorphous Ga₂O₃", "defect": "one H in an oxygen vacancy", "series": "Single H atoms in oxygen vacancies in amorphous Ga₂O₃, from site to site", "method": "Plane-wave PAW DFT in our DFT code, at the one k-point (¼, ¼, ¼) and at the film's own fixed lattice. r²SCAN found the structures, with the middle of a smooth cutoff at 330 eV in the searches and then at 540 eV. HSE06, DD-PBE0 and HISS are single points at those structures, at 510 eV. DD-PBE0 has 1/ε∞ = 0.307 of exact exchange, by the film's calculated ε∞, and HISS is a double range-separated hybrid. An even number of electrons was relaxed without spin, and then tested for a lower magnetic state in r²SCAN, but in the hybrids only at saddles with a narrow gap. \"HSE06, relaxed\" is no single point, but has each structure converged again in HSE06. At each charge DFT relaxed starting structures about the site, and for a full shell that stayed there a learned potential proposed more. The lowest form at the site was taken, which needn't be the lowest in the cell. Where hops were searched, it then settled, step by step, into any lower minimum that it reaches with its electrons kept, either over less than 0.2 eV or, if that minimum is no hop away, by a way no higher than its lowest hop. Values are for the settled form unless they say otherwise. Only forms with the H on metal were searched, and a hydroxyl beside trapped electrons may lie lower. Further electrons count as the defect's if a metal within 4.2 Å of the H has a good share of them, so their trap may be a new bond beside it. Some starts at −1 moved metals or an O by 1 to 3 Å to make room for one, and how fast such a form arises is unknown. The learned potential followed up only the first round of those starts, and only where that gave a new or lower form. A hop moves an O or H by over 1.5 Å to another site, or changes what an H is bonded to. It keeps any trapped electrons at every minimum and saddle on its way, and in r²SCAN has a barrier back of at least 0.15 eV. Its barrier is r²SCAN's highest saddle over the start, with no zero-point energy or correction for images. Where it has several, those within 0.1 eV of that one were tested too, and some lower ones, as where its prefactor is large. Its rate adds the waiting time over any of them that lengthens the wait by a quarter or more in some method. An untested one may still be the slowest. A rate is along that one way, and counts no time in any minimum but the start. A hop's end may fall further. A single hop may be undone, so these aren't the activation energies of diffusion. Climbing-image nudged elastic bands (NEBs) ran towards the likeliest neighbouring minima. A saddle was sought at each hump, and any that converged was relaxed down both sides, until saddles, or NEBs with no hump, joined the two ends, or a few rounds had run. The lowest hops found are given, with each sort of end in turn. Rates are from harmonic transition-state theory with quantum modes and no thermal expansion, times Skodje and Truhlar's tunnelling factor for a parabolic barrier. A prefactor is one saddle's rate divided by exp(−barrier/kT), so it includes the zero-point energy, which the barrier leaves out. Every method's rate has r²SCAN's prefactor, in which any other mode within 15 cm⁻¹ of zero counts as 15. The modes are the whole cell's, at the lower cutoff. Structures and charges are r²SCAN's. In, Ga and Zn count as bonded to O within 2.65, 2.35 and 2.5 Å, and to H within 2.45, 2.2 and 2.25. A bond to O is broken or made if it passes that by 0.15 Å on both sides. Coordinates are in Å from the O, the vacant site, the H or the middle of two H.", "film's_making": "The film is modelled by 8 cubic, periodic and stoichiometric cells of 180 atoms, with no surface and no hydrogen of their own. A learned potential cooled each from a melt, at 10 K/ps from 1,900 to 700 K, at no pressure. r²SCAN relaxed the cells to zero pressure, though a cube keeps a shear stress of about 1 GPa, and aged them: it put a vacancy (neutral, and +2) or a proton at each O, or a hydride beside each metal atom, relaxed, undid that and relaxed again, and kept any form that was over 0.04 eV lower with no O–O or metal–metal bond. A wider search can still find lower ones. A sputtered or ALD film isn't made so, and its structure may differ.", "known_errors": "At 34 sites r²SCAN's search was repeated with twice the effort and another seed. Of their 50 lowest barriers, 37 stayed within 0.05 eV. The rest moved by a median of 24%, and three several-fold, mostly as the defect began in another form. At the full cutoff and with opposite finite differences, 12 hops' r²SCAN prefactors moved by 0.08 of a decade (root mean square; 20%), but the harmonic approximation itself wasn't tested. Converged again in cells eight times as large, in r²SCAN at the lower cutoff, 61 barriers moved by 0.10 eV (root mean square; 12% of their mean), and most where the defect rearranges the film widely. Nine more had saddles whose filled level lay over r²SCAN's conduction edge or within 0.3 eV of it, and at least four of those ionised. Even with their electrons kept at the defect, the nine fell by 25% on average (17% in HSE06 at those structures), and two by over 75%. At the same structures, 31 r²SCAN barriers differed in VASP by 0.05 eV (root mean square; 6%). Against the RPA at the same structures, 36 barriers of defects with H were on average 12% lower in r²SCAN, and 7 to 8% in HSE06 and DD-PBE0, while HISS's scattered by 12%. For 24 of bare vacancies, the root mean square difference was 5% in HSE06 and DD-PBE0, 10% in r²SCAN and 14% in HISS.", "lab_check": "We found no measured barrier or rate that is known to be this defect's, so these values are unchecked. Models of films' anneals and transistors' drift that were built on like calculations have missed their tests against measurements.", "cell": {"atoms": "Ga72 O108", "side_Å": 12.8, "film's_density_g/cm³": 5.26}, "site": "cell 7, site 166 (Ga3), an O that was chosen at random, apart from its cell's others", "charges": [{"charge": "+1", "start": {"vacant_O_site_in_the_perfect_film": {"its_metals_(and_how_many_O_each_has)": "Ga at 1.82 Å (4 O), Ga at 1.84 Å (4 O), Ga at 1.89 Å (5 O)", "Bader_charge_e": -1.33, "electron's_potential_energy_over_the_mean_at_O_eV": -0.24}, "hydrogen_is": "H on metal", "hydrogen": [{"nearest_O_Å": 2.485, "its_metals": "Ga at 1.68 Å (3 O), Ga at 1.71 Å (3 O)", "Bader_charge_e": -0.49}]}, "search": "36 relaxations at neighbouring places, 23 NEBs and 34 saddles", "hops": [{"hop": "from H on metal to a hydroxyl", "saddles_on_the_way": 1, "H_moves_Å": [2.71], "film's_change": {"furthest_move": "O by 0.41 Å", "bonds_broken": "1 Ga–O"}, "saddle": {"its_unstable_mode_moves_most": "H", "hydrogen": [{"nearest_O_Å": 1.514, "its_metals": "Ga at 1.79 Å (3 O), Ga at 1.82 Å (3 O)", "Bader_charge_e": -0.18}], "atoms_within_3.5_Å_of_the_moving_H_xyz": "H 0.00 0.00 0.00; O -0.67 -1.36 -0.05; Ga 0.97 0.73 1.31; Ga -1.21 1.33 -0.32; O -2.14 0.44 0.99; O 0.16 -0.48 2.42; Ga -1.44 -1.27 1.69; Ga 0.63 -2.41 -0.70; Ga 1.62 0.26 -2.11; O -1.81 0.62 -1.94; O 2.08 -1.32 -1.25; O 0.40 1.74 -2.32; O 2.76 0.35 1.08; O 1.15 2.34 2.21", "imaginary_wavenumber_cm⁻¹": 1099}, "end": {"hydrogen_is": "a hydroxyl", "hydrogen": [{"nearest_O_Å": 0.972, "next_O_Å": 1.95, "between_those_O_Å": 2.91, "nearest_O's_metals": "Ga at 1.87 Å (4 O), Ga at 1.99 Å (6 O)", "Bader_charge_e": 0.6}], "trapped_electrons": {"of_the_highest_filled_level": "Ga with 3 O has 20% (and gains 0.66 e), Ga with 3 O has 18% (and gains 0.57 e)", "closest_of_those_metals": "Ga–Ga at 2.49 Å, against 3.11 in the perfect film"}}, "end_over_the_start_eV": {"r²SCAN": -0.54, "HSE06": -0.57, "DD-PBE0": -0.53, "HISS": -0.47, "HSE06, relaxed": -0.57}, "barrier_eV": {"r²SCAN": 1.03, "HSE06": 1.08, "DD-PBE0": 1.14, "HISS": 1.23, "HSE06, relaxed": 1.08}, "barrier's_range_across_methods": {"eV": 0.2, "percent_of_their_mean": 18}, "zero-point_change_eV": -0.08, "rates": {"100 °C": {"prefactor_THz": 390.0, "log10_of_the_rate_per_second": {"r²SCAN": 0.7, "HSE06": 0.0, "DD-PBE0": -0.8, "HISS": -2.0, "HSE06, relaxed": 0.0}, "range_in_decades": 2.7, "H's_rate_over_D's": 2.8}, "250 °C": {"prefactor_THz": 170.0, "log10_of_the_rate_per_second": {"r²SCAN": 4.3, "HSE06": 3.8, "DD-PBE0": 3.2, "HISS": 2.4, "HSE06, relaxed": 3.8}, "range_in_decades": 1.9, "H's_rate_over_D's": 1.9}, "400 °C": {"prefactor_THz": 120.0, "log10_of_the_rate_per_second": {"r²SCAN": 6.4, "HSE06": 6.0, "DD-PBE0": 5.5, "HISS": 4.9, "HSE06, relaxed": 6.0}, "range_in_decades": 1.5, "H's_rate_over_D's": 1.7}}}, {"hop": "from H on metal to a hydroxyl", "saddles_on_the_way": 2, "H_moves_Å": [2.43], "film's_change": {"furthest_move": "O by 0.84 Å", "move_over_0.5_Å": "1 O and 1 Ga", "bonds_broken": "3 Ga–O", "bonds_made": "4 Ga–O"}, "saddle": {"its_unstable_mode_moves_most": "H", "hydrogen": [{"nearest_O_Å": 1.375, "next_O_Å": 2.67, "between_those_O_Å": 3.65, "nearest_O's_metals": "Ga at 1.86 Å (4 O), Ga at 1.88 Å (4 O), Ga at 2.31 Å (4 O)", "its_metals": "Ga at 1.78 Å (4 O), Ga at 1.91 Å (3 O)", "Bader_charge_e": -0.03}], "atoms_within_3.5_Å_of_the_moving_H_xyz": "H 0.00 0.00 0.00; O 0.65 0.41 1.14; Ga 0.71 -1.64 0.08; Ga -1.48 -0.54 -1.08; O -2.01 1.28 -1.20; Ga 2.46 0.87 1.06; O 2.50 -1.40 0.33; Ga -0.12 1.33 2.58; O -2.49 -1.56 0.10; O -0.15 -2.72 1.27; O -1.77 1.64 1.83; O 0.91 -2.67 -1.57; Ga -1.93 2.57 0.23; O 0.11 0.01 -3.33; O 1.34 2.44 -1.97", "imaginary_wavenumber_cm⁻¹": 1263}, "end": {"hydrogen_is": "a hydroxyl", "hydrogen": [{"nearest_O_Å": 0.967, "next_O_Å": 2.45, "between_those_O_Å": 2.61, "nearest_O's_metals": "Ga at 1.93 Å (5 O), Ga at 2.03 Å (5 O)", "Bader_charge_e": 0.57}], "trapped_electrons": {"of_the_highest_filled_level": "Ga with 3 O has 20% (and gains 0.64 e), Ga with 3 O has 20% (and gains 0.60 e)", "closest_of_those_metals": "Ga–Ga at 2.46 Å, against 3.11 in the perfect film"}}, "end_over_the_start_eV": {"r²SCAN": 0.14, "HSE06": 0.12, "DD-PBE0": 0.17, "HISS": 0.26, "HSE06, relaxed": 0.11}, "barrier_eV": {"r²SCAN": 1.29, "HSE06": 1.31, "DD-PBE0": 1.36, "HISS": 1.42, "HSE06, relaxed": 1.3}, "barrier's_range_across_methods": {"eV": 0.13, "percent_of_their_mean": 10}, "zero-point_change_eV": -0.09, "rates": {"100 °C": {"prefactor_THz": 2700.0, "log10_of_the_rate_per_second": {"r²SCAN": -1.9, "HSE06": -2.2, "DD-PBE0": -3.0, "HISS": -3.7, "HSE06, relaxed": -2.2}, "range_in_decades": 1.8, "H's_rate_over_D's": 4.0}, "250 °C": {"prefactor_THz": 890.0, "log10_of_the_rate_per_second": {"r²SCAN": 2.6, "HSE06": 2.4, "DD-PBE0": 1.8, "HISS": 1.3, "HSE06, relaxed": 2.4}, "range_in_decades": 1.3, "H's_rate_over_D's": 2.2}, "400 °C": {"prefactor_THz": 590.0, "log10_of_the_rate_per_second": {"r²SCAN": 5.1, "HSE06": 5.0, "DD-PBE0": 4.6, "HISS": 4.2, "HSE06, relaxed": 5.0}, "range_in_decades": 1.0, "H's_rate_over_D's": 1.8}}}, {"hop": "H moves among the metals", "saddles_on_the_way": 1, "H_moves_Å": [3.66], "film's_change": {"furthest_move": "O by 1.28 Å", "move_over_0.5_Å": "2 O and 3 Ga", "bonds_broken": "3 Ga–O", "bonds_made": "2 Ga–O"}, "saddle": {"its_unstable_mode_moves_most": "H", "hydrogen": [{"nearest_O_Å": 2.332, "its_metals": "Ga at 1.69 Å (4 O), Ga at 2.13 Å (5 O)", "Bader_charge_e": -0.48}], "atoms_within_3.5_Å_of_the_moving_H_xyz": "H 0.00 0.00 0.00; Ga 1.54 0.68 0.05; Ga -0.02 -0.91 -1.92; Ga 0.67 -1.81 1.26; O 1.46 0.27 -1.80; O 0.23 -2.27 -0.52; O -1.82 1.47 -0.19; O -1.02 -1.33 1.82; O 0.72 2.24 0.86; O 2.26 -0.87 0.81; Ga -1.07 2.12 1.39; Ga -3.17 0.16 -0.22; O -1.10 0.65 -3.06; Ga -1.63 2.15 -2.04; O -1.71 -1.76 -2.43; O -1.67 1.17 2.83", "imaginary_wavenumber_cm⁻¹": 194}, "end": {"hydrogen_is": "H on metal", "hydrogen": [{"nearest_O_Å": 2.184, "its_metals": "Ga at 1.62 Å (5 O), Ga at 1.86 Å (4 O)", "Bader_charge_e": -0.45}]}, "end_over_the_start_eV": {"r²SCAN": 1.32, "HSE06": 1.36, "DD-PBE0": 1.4, "HISS": 1.53, "HSE06, relaxed": 1.33}, "barrier_eV": {"r²SCAN": 1.63, "HSE06": 1.61, "DD-PBE0": 1.64, "HISS": 1.75, "HSE06, relaxed": 1.61}, "barrier's_range_across_methods": {"eV": 0.14, "percent_of_their_mean": 9}, "zero-point_change_eV": -0.05, "rates": {"100 °C": {"prefactor_THz": 300.0, "log10_of_the_rate_per_second": {"r²SCAN": -7.5, "HSE06": -7.3, "DD-PBE0": -7.7, "HISS": -9.1, "HSE06, relaxed": -7.2}, "range_in_decades": 1.9, "H's_rate_over_D's": 1.2}, "250 °C": {"prefactor_THz": 260.0, "log10_of_the_rate_per_second": {"r²SCAN": -1.2, "HSE06": -1.1, "DD-PBE0": -1.4, "HISS": -2.4, "HSE06, relaxed": -1.0}, "range_in_decades": 1.3, "H's_rate_over_D's": 1.1}, "400 °C": {"prefactor_THz": 250.0, "log10_of_the_rate_per_second": {"r²SCAN": 2.2, "HSE06": 2.3, "DD-PBE0": 2.1, "HISS": 1.3, "HSE06, relaxed": 2.4}, "range_in_decades": 1.0, "H's_rate_over_D's": 1.1}}}]}], "note_on_the_runs": "A run of rough relaxations has up to four, with the time of all and the steps of the longest.", "run_times": ["rough r²SCAN relaxations of a search, in our DFT code, 9 runs (180 atoms): 319 to 675 s each on 8 vCPUs (AMD EPYC).", "rough r²SCAN bands, with their saddles and descents, in our DFT code, 23 runs (180 atoms): 251 to 1,908 s each on 8 vCPUs (AMD EPYC).", "r²SCAN saddle search and single point, in our DFT code, 3 runs (180 atoms): 269 to 315 s each on 8 vCPUs (AMD EPYC).", "single points in HSE06, DD-PBE0, HISS, with the search for lower states, in our DFT code, 6 runs (180 atoms): 41 to 54 s each on one H200.", "HSE06 saddle search and single point, in our DFT code, 3 runs (180 atoms): 28 to 31 s each on one H200.", "r²SCAN relaxation and single point, in our DFT code, 3 runs (180 atoms): 231 to 317 s each on 8 vCPUs (AMD EPYC).", "HSE06 relaxation and single point, in our DFT code, 3 runs (180 atoms): 27 to 30 s each on one H200.", "the whole cell's rough r²SCAN force constants, by finite differences, in our DFT code, 4 runs (180 atoms): 185 to 203 s each on one H200."]}